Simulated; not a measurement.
{"formula": "Y3Pd4In4", "space_group": "Immm", "property": "plasma frequency and Fermi velocity", "method": {"name": "r²SCAN", "program": "The DFT code and BoltzTraP2 26.3.1", "known_error": "In our tests on 28 metals, its plasma frequencies missed the measured ones by 13% in the median and were mostly too high, most of all in the magnets Fe and FeSn, at 1.7 and 2.6 times the measured."}, "notes": ["BoltzTraP2 interpolated the bands from 2615 irreducible k-points. The sums over the Fermi surface are at 300 K, without spin–orbit coupling. The plasma frequency is Drude's, unscreened. All electrons are taken to have one mean free path λ, which isn't calculated. Correlations that make electrons heavier are left out."], "values": {"plasma_frequency_eV": 3.9, "rms_fermi_velocity_1e5_m_per_s": 4.58, "resistivity_times_mean_free_path_1e-16_ohm_m2": 16.5, "lowest_plasma_frequency_eV": 3.24, "highest_plasma_frequency_eV": 4.86, "resistivity_times_mean_free_path_along_best_axis_1e-16_ohm_m2": 10.5, "resistivity_times_mean_free_path_along_worst_axis_1e-16_ohm_m2": 23.9}, "structure": {"cell": {"a": 3.945, "b": 7.962, "c": 15.214}, "sites": [["Y", "2a", 0, 0, 0], ["Y", "4j", 0.5, 0, 0.3851], ["Pd", "4h", 0, 0.1911, 0.5], ["Pd", "4i", 0, 0, 0.2335], ["In", "8l", 0, 0.3036, 0.3313]], "relaxed_in": "r²SCAN", "starting_structure": "a guess, made by putting other elements into a known structure and scaling its cell"}, "ground_state": {"method": "r²SCAN", "program": "dft", "energy_above_hull_meV_per_atom": 70, "magnetic_order": "none"}, "notes_on_the_results": {"notes": ["The plasma frequency is 4.86 eV along a, 3.40 along c and 3.24 along b, with a root mean square of 3.90. On their own k-mesh, these sums have 0.60 states per eV and atom at the Fermi level.", "The resistivity times λ is 10.5 × 10⁻¹⁶ Ω m² along a, 22.4 along c and 23.9 along b, with a harmonic mean of 16.5."]}, "run_times": {"this_property": ["r²SCAN single point with band energies, 11 runs (11 atoms, 192 k-points): from 11 s (bands at 60 k-points) to 40 s (bands at 872 k-points) on 16 vCPUs (AMD EPYC), summing to 4.7 min.", "BoltzTraP2, band interpolation and Boltzmann transport, 5 runs (11 atoms, 8 bands): from 5 s (60 irreducible k-points) to 45 s (2,615 irreducible k-points) on 4 vCPUs (AMD EPYC), summing to 74 s.", "Together these used 81 vCPU-minutes."]}}